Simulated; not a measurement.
{"series": "Responses to fields and strains: ZnS with n Mg on cation sites, in a cell of 48 formula units, stress-free", "what_changes": "the number n", "about": "These values are gathered from the members' own records, and the series may have further members that aren't given here. A pair of members is compared in the methods that have both. The methods disagree on it if two put it in opposite orders, each by more than any stated margin, and it's otherwise too close to tell if one is within that margin. Signs are counted likewise. A percentage is null where the mean size is within the margin. Agreement between methods doesn't show that they're right.", "quantities": [{"quantity": "the wurtzite phase's static permittivity along c", "methods_and_checks": ["DFT, for one domain at 0 K, from structures that the learned potential PET-MAD proposed. Each functional has its own relaxations. This quantity wasn't checked against measurements in BeO or ZnS."], "members": [{"member": "n = 0 (Zn48S48)", "r²SCAN+rVV10": 8.63, "r²SCAN": 8.76, "PBEsol": 9.2, "LDA": 8.99, "HSE06": 8.61}, {"member": "n = 2 (Zn46Mg2S48)", "r²SCAN+rVV10": 8.55, "r²SCAN": 8.67, "PBEsol": 9.12, "LDA": 8.91, "HSE06": 8.54}, {"member": "n = 4 (Zn44Mg4S48)", "r²SCAN+rVV10": 8.48, "r²SCAN": 8.59, "PBEsol": 9.04, "LDA": 8.84, "HSE06": 8.47}, {"member": "n = 8 (Zn40Mg8S48)", "r²SCAN+rVV10": 8.32, "r²SCAN": 8.42, "PBEsol": 8.88, "LDA": 8.68, "HSE06": 8.32}, {"member": "n = 12 (Zn36Mg12S48)", "r²SCAN+rVV10": 8.15, "r²SCAN": 8.25, "PBEsol": 8.72, "LDA": 8.53, "HSE06": 8.16}, {"member": "n = 16 (Zn32Mg16S48)", "r²SCAN+rVV10": 7.99, "r²SCAN": 8.08, "PBEsol": 8.55, "LDA": 8.37, "HSE06": 8.01}, {"member": "n = 20 (Zn28Mg20S48)", "r²SCAN+rVV10": 7.82, "r²SCAN": 7.9, "PBEsol": 8.37, "LDA": 8.2, "HSE06": 7.85}, {"member": "n = 24 (Zn24Mg24S48)", "r²SCAN+rVV10": 7.66, "r²SCAN": 7.74, "PBEsol": 8.22, "LDA": 8.06, "HSE06": 7.7}], "agreement": {"margin": 0.05, "all methods": {"on_each_member's_sign": {"agree": 8, "disagree": 0}, "on_each_pair's_order": {"agree": 28, "disagree": 0}}, "r²SCAN against r²SCAN+rVV10": {"on_each_member's_sign": {"agree": 8, "disagree": 0}, "on_each_pair's_order": {"agree": 28, "disagree": 0}, "mean_difference": 0.101, "mean_absolute_difference_as_percent_of_the_mean_size": 1.2, "mean_absolute_difference_in_changes_between_members_as_percent_of_their_mean_size": 5.0}, "PBEsol against r²SCAN+rVV10": {"on_each_member's_sign": {"agree": 8, "disagree": 0}, "on_each_pair's_order": {"agree": 28, "disagree": 0}, "mean_difference": 0.562, "mean_absolute_difference_as_percent_of_the_mean_size": 6.9, "mean_absolute_difference_in_changes_between_members_as_percent_of_their_mean_size": 1.8}, "LDA against r²SCAN+rVV10": {"on_each_member's_sign": {"agree": 8, "disagree": 0}, "on_each_pair's_order": {"agree": 28, "disagree": 0}, "mean_difference": 0.372, "mean_absolute_difference_as_percent_of_the_mean_size": 4.5, "mean_absolute_difference_in_changes_between_members_as_percent_of_their_mean_size": 3.8}, "HSE06 against r²SCAN+rVV10": {"on_each_member's_sign": {"agree": 8, "disagree": 0}, "on_each_pair's_order": {"agree": 28, "disagree": 0}, "mean_difference": 0.0075, "mean_absolute_difference_as_percent_of_the_mean_size": 0.2, "mean_absolute_difference_in_changes_between_members_as_percent_of_their_mean_size": 6.0}}}, {"quantity": "the wurtzite phase's e33, in C/m²", "methods_and_checks": ["DFT, for one domain at 0 K, from structures that the learned potential PET-MAD proposed. Each functional has its own relaxations. This quantity wasn't checked against measurements in BeO or ZnS."], "members": [{"member": "n = 0 (Zn48S48)", "r²SCAN+rVV10": 0.21, "r²SCAN": 0.16, "PBEsol": 0.17, "LDA": 0.19, "HSE06": 0.16}, {"member": "n = 2 (Zn46Mg2S48)", "r²SCAN+rVV10": 0.23, "r²SCAN": 0.18, "PBEsol": 0.19, "LDA": 0.22, "HSE06": 0.18}, {"member": "n = 4 (Zn44Mg4S48)", "r²SCAN+rVV10": 0.25, "r²SCAN": 0.21, "PBEsol": 0.22, "LDA": 0.24, "HSE06": 0.2}, {"member": "n = 8 (Zn40Mg8S48)", "r²SCAN+rVV10": 0.29, "r²SCAN": 0.25, "PBEsol": 0.27, "LDA": 0.29, "HSE06": 0.24}, {"member": "n = 12 (Zn36Mg12S48)", "r²SCAN+rVV10": 0.34, "r²SCAN": 0.29, "PBEsol": 0.32, "LDA": 0.34, "HSE06": 0.28}, {"member": "n = 16 (Zn32Mg16S48)", "r²SCAN+rVV10": 0.37, "r²SCAN": 0.33, "PBEsol": 0.36, "LDA": 0.38, "HSE06": 0.32}, {"member": "n = 20 (Zn28Mg20S48)", "r²SCAN+rVV10": 0.41, "r²SCAN": 0.37, "PBEsol": 0.4, "LDA": 0.42, "HSE06": 0.36}, {"member": "n = 24 (Zn24Mg24S48)", "r²SCAN+rVV10": 0.45, "r²SCAN": 0.41, "PBEsol": 0.44, "LDA": 0.47, "HSE06": 0.4}], "agreement": {"margin": 0.015, "all methods": {"on_each_member's_sign": {"agree": 8, "disagree": 0}, "on_each_pair's_order": {"agree": 28, "disagree": 0}}, "r²SCAN against r²SCAN+rVV10": {"on_each_member's_sign": {"agree": 8, "disagree": 0}, "on_each_pair's_order": {"agree": 28, "disagree": 0}, "mean_difference": -0.0438, "mean_absolute_difference_as_percent_of_the_mean_size": 13.7, "mean_absolute_difference_in_changes_between_members_as_percent_of_their_mean_size": 5.0}, "PBEsol against r²SCAN+rVV10": {"on_each_member's_sign": {"agree": 8, "disagree": 0}, "on_each_pair's_order": {"agree": 28, "disagree": 0}, "mean_difference": -0.0225, "mean_absolute_difference_as_percent_of_the_mean_size": 7.1, "mean_absolute_difference_in_changes_between_members_as_percent_of_their_mean_size": 14.0}, "LDA against r²SCAN+rVV10": {"on_each_member's_sign": {"agree": 8, "disagree": 0}, "on_each_pair's_order": {"agree": 28, "disagree": 0}, "mean_difference": 0.0, "mean_absolute_difference_as_percent_of_the_mean_size": 3.1, "mean_absolute_difference_in_changes_between_members_as_percent_of_their_mean_size": 14.7}, "HSE06 against r²SCAN+rVV10": {"on_each_member's_sign": {"agree": 8, "disagree": 0}, "on_each_pair's_order": {"agree": 28, "disagree": 0}, "mean_difference": -0.0512, "mean_absolute_difference_as_percent_of_the_mean_size": 16.1, "mean_absolute_difference_in_changes_between_members_as_percent_of_their_mean_size": 2.3}}}, {"quantity": "the wurtzite phase's d33 with its plane clamped, in pm/V", "methods_and_checks": ["DFT, for one domain at 0 K, from structures that the learned potential PET-MAD proposed. Each functional has its own relaxations. This quantity wasn't checked against measurements in BeO or ZnS."], "members": [{"member": "n = 0 (Zn48S48)", "r²SCAN+rVV10": 1.35, "r²SCAN": 1.06, "PBEsol": 1.13, "LDA": 1.17, "HSE06": 1.08}, {"member": "n = 2 (Zn46Mg2S48)", "r²SCAN+rVV10": 1.52, "r²SCAN": 1.24, "PBEsol": 1.33, "LDA": 1.36, "HSE06": 1.26}, {"member": "n = 4 (Zn44Mg4S48)", "r²SCAN+rVV10": 1.71, "r²SCAN": 1.44, "PBEsol": 1.55, "LDA": 1.57, "HSE06": 1.45}, {"member": "n = 8 (Zn40Mg8S48)", "r²SCAN+rVV10": 2.1, "r²SCAN": 1.81, "PBEsol": 2.0, "LDA": 2.01, "HSE06": 1.84}, {"member": "n = 12 (Zn36Mg12S48)", "r²SCAN+rVV10": 2.51, "r²SCAN": 2.22, "PBEsol": 2.49, "LDA": 2.47, "HSE06": 2.26}, {"member": "n = 16 (Zn32Mg16S48)", "r²SCAN+rVV10": 2.91, "r²SCAN": 2.63, "PBEsol": 2.97, "LDA": 2.93, "HSE06": 2.67}, {"member": "n = 20 (Zn28Mg20S48)", "r²SCAN+rVV10": 3.31, "r²SCAN": 3.04, "PBEsol": 3.44, "LDA": 3.38, "HSE06": 3.09}, {"member": "n = 24 (Zn24Mg24S48)", "r²SCAN+rVV10": 3.83, "r²SCAN": 3.55, "PBEsol": 4.11, "LDA": 4.01, "HSE06": 3.6}], "agreement": {"margin": 0.05, "all methods": {"on_each_member's_sign": {"agree": 8, "disagree": 0}, "on_each_pair's_order": {"agree": 28, "disagree": 0}}, "r²SCAN against r²SCAN+rVV10": {"on_each_member's_sign": {"agree": 8, "disagree": 0}, "on_each_pair's_order": {"agree": 28, "disagree": 0}, "mean_difference": -0.281, "mean_absolute_difference_as_percent_of_the_mean_size": 11.7, "mean_absolute_difference_in_changes_between_members_as_percent_of_their_mean_size": 0.9}, "PBEsol against r²SCAN+rVV10": {"on_each_member's_sign": {"agree": 8, "disagree": 0}, "on_each_pair's_order": {"agree": 28, "disagree": 0}, "mean_difference": -0.0275, "mean_absolute_difference_as_percent_of_the_mean_size": 6.0, "mean_absolute_difference_in_changes_between_members_as_percent_of_their_mean_size": 19.3}, "LDA against r²SCAN+rVV10": {"on_each_member's_sign": {"agree": 8, "disagree": 0}, "on_each_pair's_order": {"agree": 28, "disagree": 0}, "mean_difference": -0.0425, "mean_absolute_difference_as_percent_of_the_mean_size": 4.6, "mean_absolute_difference_in_changes_between_members_as_percent_of_their_mean_size": 13.9}, "HSE06 against r²SCAN+rVV10": {"on_each_member's_sign": {"agree": 8, "disagree": 0}, "on_each_pair's_order": {"agree": 28, "disagree": 0}, "mean_difference": -0.249, "mean_absolute_difference_as_percent_of_the_mean_size": 10.3, "mean_absolute_difference_in_changes_between_members_as_percent_of_their_mean_size": 1.9}}}, {"quantity": "the wurtzite phase's thickness coupling kt², in %", "methods_and_checks": ["DFT, for one domain at 0 K, from structures that the learned potential PET-MAD proposed. Each functional has its own relaxations. This quantity wasn't checked against measurements in BeO or ZnS."], "members": [{"member": "n = 0 (Zn48S48)", "r²SCAN+rVV10": 0.4, "r²SCAN": 0.2, "PBEsol": 0.2, "LDA": 0.3, "HSE06": 0.2}, {"member": "n = 2 (Zn46Mg2S48)", "r²SCAN+rVV10": 0.5, "r²SCAN": 0.3, "PBEsol": 0.3, "LDA": 0.4, "HSE06": 0.3}, {"member": "n = 4 (Zn44Mg4S48)", "r²SCAN+rVV10": 0.6, "r²SCAN": 0.4, "PBEsol": 0.4, "LDA": 0.5, "HSE06": 0.4}, {"member": "n = 8 (Zn40Mg8S48)", "r²SCAN+rVV10": 0.8, "r²SCAN": 0.6, "PBEsol": 0.7, "LDA": 0.8, "HSE06": 0.6}, {"member": "n = 12 (Zn36Mg12S48)", "r²SCAN+rVV10": 1.2, "r²SCAN": 0.9, "PBEsol": 1.0, "LDA": 1.1, "HSE06": 0.9}, {"member": "n = 16 (Zn32Mg16S48)", "r²SCAN+rVV10": 1.5, "r²SCAN": 1.2, "PBEsol": 1.4, "LDA": 1.5, "HSE06": 1.2}, {"member": "n = 20 (Zn28Mg20S48)", "r²SCAN+rVV10": 1.9, "r²SCAN": 1.6, "PBEsol": 1.8, "LDA": 1.9, "HSE06": 1.6}, {"member": "n = 24 (Zn24Mg24S48)", "r²SCAN+rVV10": 2.5, "r²SCAN": 2.1, "PBEsol": 2.4, "LDA": 2.6, "HSE06": 2.1}], "agreement": {"margin": 0.15, "all methods": {"on_each_member's_sign": {"agree": 8, "disagree": 0}, "on_each_pair's_order": {"agree": 26, "disagree": 0, "too_close_to_tell": 2}}, "r²SCAN against r²SCAN+rVV10": {"on_each_member's_sign": {"agree": 8, "disagree": 0}, "on_each_pair's_order": {"agree": 26, "disagree": 0, "too_close_to_tell": 2}, "mean_difference": -0.262, "mean_absolute_difference_as_percent_of_the_mean_size": 22.3, "mean_absolute_difference_in_changes_between_members_as_percent_of_their_mean_size": 9.3}, "PBEsol against r²SCAN+rVV10": {"on_each_member's_sign": {"agree": 8, "disagree": 0}, "on_each_pair's_order": {"agree": 26, "disagree": 0, "too_close_to_tell": 2}, "mean_difference": -0.15, "mean_absolute_difference_as_percent_of_the_mean_size": 12.8, "mean_absolute_difference_in_changes_between_members_as_percent_of_their_mean_size": 6.5}, "LDA against r²SCAN+rVV10": {"on_each_member's_sign": {"agree": 8, "disagree": 0}, "on_each_pair's_order": {"agree": 26, "disagree": 0, "too_close_to_tell": 2}, "mean_difference": -0.0375, "mean_absolute_difference_as_percent_of_the_mean_size": 5.3, "mean_absolute_difference_in_changes_between_members_as_percent_of_their_mean_size": 9.3}, "HSE06 against r²SCAN+rVV10": {"on_each_member's_sign": {"agree": 8, "disagree": 0}, "on_each_pair's_order": {"agree": 26, "disagree": 0, "too_close_to_tell": 2}, "mean_difference": -0.262, "mean_absolute_difference_as_percent_of_the_mean_size": 22.3, "mean_absolute_difference_in_changes_between_members_as_percent_of_their_mean_size": 9.3}}}, {"quantity": "the wurtzite phase's C33, in GPa", "methods_and_checks": ["DFT, for one domain at 0 K, from structures that the learned potential PET-MAD proposed. Each functional has its own relaxations. This quantity wasn't checked against measurements in BeO or ZnS."], "members": [{"member": "n = 0 (Zn48S48)", "r²SCAN+rVV10": 155.0, "r²SCAN": 152.0, "PBEsol": 150.0, "LDA": 164.0, "HSE06": 143.0}, {"member": "n = 2 (Zn46Mg2S48)", "r²SCAN+rVV10": 152.0, "r²SCAN": 148.0, "PBEsol": 146.0, "LDA": 159.0, "HSE06": 140.0}, {"member": "n = 4 (Zn44Mg4S48)", "r²SCAN+rVV10": 148.0, "r²SCAN": 145.0, "PBEsol": 142.0, "LDA": 155.0, "HSE06": 137.0}, {"member": "n = 8 (Zn40Mg8S48)", "r²SCAN+rVV10": 141.0, "r²SCAN": 138.0, "PBEsol": 134.0, "LDA": 146.0, "HSE06": 131.0}, {"member": "n = 12 (Zn36Mg12S48)", "r²SCAN+rVV10": 134.0, "r²SCAN": 131.0, "PBEsol": 127.0, "LDA": 138.0, "HSE06": 126.0}, {"member": "n = 16 (Zn32Mg16S48)", "r²SCAN+rVV10": 128.0, "r²SCAN": 126.0, "PBEsol": 121.0, "LDA": 131.0, "HSE06": 121.0}, {"member": "n = 20 (Zn28Mg20S48)", "r²SCAN+rVV10": 122.0, "r²SCAN": 121.0, "PBEsol": 115.0, "LDA": 124.0, "HSE06": 116.0}, {"member": "n = 24 (Zn24Mg24S48)", "r²SCAN+rVV10": 116.0, "r²SCAN": 115.0, "PBEsol": 108.0, "LDA": 117.0, "HSE06": 111.0}], "agreement": {"margin": 1.5, "all methods": {"on_each_member's_sign": {"agree": 8, "disagree": 0}, "on_each_pair's_order": {"agree": 28, "disagree": 0}}, "r²SCAN against r²SCAN+rVV10": {"on_each_member's_sign": {"agree": 8, "disagree": 0}, "on_each_pair's_order": {"agree": 28, "disagree": 0}, "mean_difference": -2.5, "mean_absolute_difference_as_percent_of_the_mean_size": 1.8, "mean_absolute_difference_in_changes_between_members_as_percent_of_their_mean_size": 6.9}, "PBEsol against r²SCAN+rVV10": {"on_each_member's_sign": {"agree": 8, "disagree": 0}, "on_each_pair's_order": {"agree": 28, "disagree": 0}, "mean_difference": -6.62, "mean_absolute_difference_as_percent_of_the_mean_size": 4.8, "mean_absolute_difference_in_changes_between_members_as_percent_of_their_mean_size": 5.9}, "LDA against r²SCAN+rVV10": {"on_each_member's_sign": {"agree": 8, "disagree": 0}, "on_each_pair's_order": {"agree": 28, "disagree": 0}, "mean_difference": 4.75, "mean_absolute_difference_as_percent_of_the_mean_size": 3.5, "mean_absolute_difference_in_changes_between_members_as_percent_of_their_mean_size": 19.2}, "HSE06 against r²SCAN+rVV10": {"on_each_member's_sign": {"agree": 8, "disagree": 0}, "on_each_pair's_order": {"agree": 28, "disagree": 0}, "mean_difference": -8.88, "mean_absolute_difference_as_percent_of_the_mean_size": 6.5, "mean_absolute_difference_in_changes_between_members_as_percent_of_their_mean_size": 19.0}}}]}